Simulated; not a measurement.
{"capacitor": "A film of polar (Pca2₁) Hf₀.₅Zr₀.₅O₂ (001), 8 cation planes thick, at the polar bulk's lattice, between Rh(110) electrodes, polarised upwards, with one O vacancy in the outermost layer at the bottom face", "model": "It's a periodic stack at 0 K, which starts as one domain with abrupt, coherent interfaces, though the search may move their outermost anions. One slab of the electrode joins the film's top to the next image's bottom, which shorts the capacitor. The cell's area is 79.2 Å², each plane has 6 of the film's cations, and the electrodes are strained onto it. The alloy is one ordered arrangement, with the same composition in every layer, so its gap can differ from a random alloy's. Unless a change is named, the film starts stoichiometric, with each face ending in half of a plane of O, one for each outermost cation. Polarisation is counted from the cubic fluorite's, with every O kept between its two planes of cations.", "method": "Plane-wave PAW DFT in VASP 6.6.1 at 520 eV, with 2 irreducible k-points, Gaussian smearing of 0.15 eV and no spin. For each face the learned potential PET-MAD proposed structures, from a basin-hopping search of the registry and the outermost atoms' places, at one orientation of the electrode. Where it found several low ones, they were ranked by three DFT steps each, in a film of 6 cation planes whose middle was held as in the bulk. The whole stack's atoms and its third cell vector were then relaxed in r²SCAN+rVV10, with PET-MAD proposing the steps. Every other method is a single point on that structure. In that relaxed stack PET-MAD tried 18 anions to take. After three DFT steps its best starts had 0.00 eV, 0.08 eV, 1.24 eV (from the unrelaxed site), 0.01 eV, 0.01 eV, 0.01 eV (from the unrelaxed site), 0.01 eV and 0.01 eV over the one that was relaxed in r²SCAN+rVV10, as a neutral cell. The defect repeats every 79 Å² (1.3×10¹⁴ cm⁻²), with its nearest image 5.2 Å away. A defect can trade electrons with the electrodes, and a charged one is then a sheet of charge, which can cost more than a dilute one would. The O goes to O₂ at 0 K, with no zero-point energy or correction of the molecule's binding. Where atoms took each other's sites, the defect is given where it ended. The emptied site is carried with the cation planes beside it. The bands' shifts are those of the electrostatic potential at the cations. A barrier is the distance from the Fermi level to the film's band edge, extrapolated to its outermost cations along the straight line of the electrostatic potential at its middle's atoms, whose slope is the field. In a polar (001) fluorite that line is fitted with a tail from each face, which falls to 31% a plane, so its field is the one that the middle would have without the faces' distortions. r²SCAN+rVV10's edges are those of a crystal that repeats the film's middle, on a Γ-centred mesh and without spin–orbit coupling. A layer's offset is null where it lacks a fifth or more of the bulk's anions. The outermost layer has the O on both sides of the outermost cations.", "known_errors": "These energies have no measured values to be checked against. Faces of nearly the same energy can have very different barriers, and the search can miss a lower one. Between HfO₂, Hf₀.₅Zr₀.₅O₂ and ZrO₂ on one electrode, beyond the usual shift between those films, 30% of the barriers differed by over 0.25 eV (14% of their mean), and the worst by 2.5 eV, which can reverse the change on switching. So such a difference may come from the face that was found, and not from the film or electrode.", "numerical_checks": "The relaxation took 5 DFT points, and left a largest force of 0.013 eV/Å. A single point with spin ended with no moment over 0.05 µB.", "the_film's_bulk": {"lattice": "stress-free", "atoms_in_its_cell": 12, "that_cell's_r²SCAN+rVV10_edges_A": [5.245, 5.035, 5.057], "angles_deg": [90.0, 90.0, 90.0], "gaps_eV": {"r²SCAN+rVV10": 4.59, "PBEsol": 4.03, "LDA": 3.97, "RPBE": 4.14, "TASK": 5.33, "HSE06": 5.75}, "the_polar_phase's_r²SCAN+rVV10_polarisation_across_the_film_uC_per_cm2": 54.7, "its_PBEsol_optical_permittivity": 5.22}, "the_electrodes": {"crystal": "fcc Rh", "face": "Rh(110)", "r²SCAN+rVV10_bulk_a_b_c_A": [3.795, 3.795, 3.795], "principal_strains_to_fit_the_film_percent": [-0.5, -2.3], "atomic_planes": 7, "atoms_in_its_first_plane": {"Rh": 8}}, "energy_to_make_it_eV": {"r²SCAN+rVV10": 3.6, "PBEsol": 3.29, "LDA": 3.6, "RPBE": 3.2, "the_methods_agree_in_sign": "yes", "PBEsol_on_a_finer_k-mesh": 3.29}, "without_the_defect": {"outcome": "It stays polar, with 107% of the bulk's polarisation across its middle.", "r²SCAN+rVV10_barriers_at_the_bottom_and_top_eV": {"for_electrons": [2.28, 2.67], "for_holes": [2.33, 1.93]}, "r²SCAN+rVV10_upward_field_MV_per_cm": 2.3}, "r²SCAN+rVV10_surroundings": {"the_emptied_site": {"height_above_the_bottom_cation_plane_A": -1.12, "its_nearest_atoms_before_A": "Rh 1.96; Zr 2.04; Hf 2.10; O 2.47; O 2.62; O 2.63; O 2.86", "and_after_A": "Rh 1.69; Hf 2.13; Zr 2.16; O 2.19; O 2.35; O 2.75; O 2.92"}, "electrons_that_the_electrode's_own_atoms_gain_at_the_bottom_and_top_by_Bader": [0.83, 0.05], "cation_planes_from_the_bottom": {"height_A": [0.0, 2.51, 5.04, 7.56, 10.09, 12.6, 15.1, 17.51], "cations'_offset_above_their_layer's_anions_A": [null, 0.31, 0.32, 0.32, 0.32, 0.33, 0.35, null], "that_offset_in_the_bulk_A": [0.29, 0.29, 0.29, 0.29, 0.29, 0.29, 0.29, 0.29], "states_at_the_Fermi_level_per_eV_and_cation": [0.065, 0.0046, 0.00026, 1.8e-05, 3.1e-05, 0.0004, 0.0049, 0.085], "cations'_mean_Bader_charge_e": [2.55, 2.67, 2.67, 2.67, 2.67, 2.67, 2.67, 2.44], "that_offset_without_the_defect_A": [null, 0.3, 0.31, 0.31, 0.31, 0.32, 0.34, null], "the_defect's_shift_of_the_bands_against_the_Fermi_level_eV": [-0.18, -0.15, -0.13, -0.1, -0.07, -0.05, -0.03, -0.01]}}, "r²SCAN+rVV10_structure": {"formula": "O95Hf24Zr24Rh56", "cell_A": [[5.245, 0.0, 0.0], [0.005, 15.105, 0.0], [-1.822, 0.065, 30.517]], "only_these_atoms_are_printed": "those within 4.5 Å of the defect", "the_emptied_site_x_y_z_A": [3.75, 8.81, -1.12], "atoms_x_y_z_A": "Rh 3.74 9.38 -5.36; Rh 5.03 11.34 -4.05; Rh 2.43 11.30 -4.05; Rh 5.04 7.46 -3.89; Rh 2.43 7.45 -3.85; Rh 1.10 9.49 -2.80; Rh 3.71 9.49 -2.67; Rh 3.71 5.51 -2.63; Rh 1.12 5.49 -2.62; O 0.85 8.57 -1.10; Hf 5.08 4.82 -0.07; Zr 2.34 7.57 -0.07; Hf 5.11 10.00 0.00; Zr 2.47 12.84 0.05; O 3.33 10.98 0.51; O 3.36 5.91 0.57; O 0.74 6.55 0.68; O 0.73 11.67 0.69; O 4.00 8.57 1.04; O 1.38 9.00 1.23; Zr 2.78 10.03 2.44; Hf 0.15 7.64 2.46"}, "run_times": ["r²SCAN+rVV10 relaxation of the film's bulk crystal in VASP (12 atoms): 974 s on 32 vCPUs (AMD EPYC).", "r²SCAN+rVV10, PBEsol, LDA, RPBE, TASK band edges of the film's bulk crystal in VASP (12 atoms): 110 s on 32 vCPUs (AMD EPYC).", "HSE06 band edges of the film's bulk crystal in VASP (12 atoms): 2,856 s on 32 vCPUs (AMD EPYC).", "r²SCAN+rVV10 Berry phases and PBEsol optical permittivity of the film's bulk crystal in VASP (12 atoms): 1,084 s on 32 vCPUs (AMD EPYC).", "r²SCAN+rVV10 relaxation of an electrode's bulk crystal in VASP (4 atoms): 387 s on 16 vCPUs (AMD EPYC).", "r²SCAN+rVV10 relaxation and single points of a molecule in VASP (2 atoms): 313 s on 16 vCPUs (AMD EPYC).", "search for an interface's structure with the learned potential PET-MAD, 2 runs (128 atoms): 741 to 1,016 s each on 32 vCPUs (AMD EPYC).", "first relaxation of a capacitor with the learned potential PET-MAD, 8 runs (164 to 200 atoms): 18 to 25 s each on 8 vCPUs (AMD EPYC, Intel Xeon).", "r²SCAN+rVV10 relaxation of a capacitor in VASP, with steps from PET-MAD, 17 runs (164 to 200 atoms): 1,816 to 7,164 s each on 32 vCPUs (AMD EPYC, Intel Xeon).", "search for a defect's site with the learned potential PET-MAD, 3 runs (200 atoms): 138 to 185 s each on 32 vCPUs (AMD EPYC).", "r²SCAN+rVV10 single point of a capacitor in VASP, with Bader charges by critic2, 2 runs (199 to 200 atoms): 2,337 to 2,427 s each on 32 vCPUs (Intel Xeon).", "PBEsol, LDA, RPBE single points of a capacitor in VASP, 2 runs (199 to 200 atoms): 1,972 to 2,501 s each on 32 vCPUs (AMD EPYC, Intel Xeon).", "PBEsol single point of a capacitor in VASP, 2 runs (199 to 200 atoms): 1,130 to 1,959 s each on 32 vCPUs (Intel Xeon).", "r²SCAN+rVV10 single point of a capacitor with spin in VASP, 2 runs (199 to 200 atoms): 4,934 to 10,153 s each on 32 vCPUs (AMD EPYC).", "TASK single point of a capacitor in VASP (200 atoms): 2,529 s on 32 vCPUs (AMD EPYC).", "r²SCAN+rVV10 band edges and Berry phase of a crystal that repeats the film's middle in VASP (12 atoms): 90 s on 32 vCPUs (AMD EPYC)."]}